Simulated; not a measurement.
{"material": "Fm-3m CoSi₂(110) on F-43m GaP(110)", "family": "metals on semiconductors and insulators", "design": {"substrate": "GaP", "film": "CoSi2", "fit": 1}, "method": "One abrupt interface between two stoichiometric slabs in vacuum, at 0 K, with the film strained to the substrate. Indices are on the axes of each space group's standard setting. Each crystal was relaxed beforehand in r²SCAN+rVV10 in VASP. The learned potential PET-MAD ranked its faces and endings, and with D3 chose the arrangement, and but for magnetic metals and some other magnets set the film's thinning and inner displacements and each slab's far face, which DFT holds as they are. r²SCAN+rVV10 in our DFT code (PAW, 480 eV, dipole correction) relaxed up to 6 Å on each side of the interface, and the same atoms of each slab alone, for up to three pairs of endings. The values are those of the pair with the highest work of separation less the cost of its two cuts, which is the potential's less what the bare slabs gain in DFT. Band edges are those of the unstrained bulk crystals in HSE06, plus any spin–orbit shift from r²SCAN in VASP, lined up by the atoms' potentials in each slab's middle, and followed to the interface along any field there.", "check_against_measurements": {"summary": "The barriers were compared with published measurements on 249 pairs, whatever face was measured and with a pair's two barriers related by its measured gap, and were 0.45 eV off for electrons and 0.53 for holes (root mean square), with the largest misses on wide gaps. Their differences between two substrates under one metal beat predicting none, though for electrons only narrowly without the gaps of over 5 eV, but those between two metals on one substrate didn't: they were 0.44 eV off against 0.38, though 70% of those measured at 0.2 eV or more had the right sign. The works were compared with those of 62 pairs, mostly from liquid drops on ceramics or glass and then raised by 28% (the median by which the solid metals' calculated surface energies exceed their liquids' measured surface tensions), and were 0.76 J/m² too high on average, most of all on nitrides, SiC and diamond, and their differences were worse than predicting none (1.04 against 0.54 J/m²). The dipole is unchecked. Where two metals' barriers were calculated to differ by 0.65 eV or more, the measured difference was typically a third of that, so a ranking of metals is the calculation's, and may not hold in real contacts. The 25 electron barriers that were calculated at 0.6 eV or less, with 1.5 eV or more for holes, were 0.5 eV too low on average. About a fifth of the library was added after this comparison: most of its magnets, ordered alloys and semimetals, every crystal of over 24 atoms, and those with Pr, Nd or a noble gas. Eleven electron barriers with those metals, seven of them Cr's, were then 0.77 eV off, or 0.43 without Cr on BN, which was 2.2 eV too low. Three more were stopped unfinished.", "properties": {"electron barrier": {"bar": "missed, with an error in a change of substrate of 0.63 eV, against a bar of 0.40 and 1.31 for predicting no change", "least_change_taken_as_resolved": "0.65 eV"}, "hole barrier": {"bar": "missed, with an error in a change of substrate of 0.80 eV, against a bar of 0.40 and 1.71 for predicting no change", "least_change_taken_as_resolved": "0.8 eV"}}, "failed": {"a barrier's change between two metals on one substrate": "an error of 0.44 eV, against a bar of 0.40 and 0.38 for predicting no change", "work of separation": "an error in a change of 1.04 J/m², against a bar of 0.45 and 0.54 for predicting no change"}}, "known_limit": "Against measurements of liquid metals on crystals with a gap, this method's works of separation did worse than predicting no change. They are those of ideal, clean faces, and can be many times the measured ones, above all on diamond, SiC and nitrides. Our DFT code often warns that a k-mesh, which is shifted off Γ, lacks the crystal's symmetry. For 107 bulk crystals with that warning, the HSE06 gaps were within 0.1 eV of VASP's. Its effect on the slabs is untested.", "warnings": ["Nothing tests how far the two crystals would react in time, or whether this interface could be grown. Other faces, endings or oxygen contents can give very different values."], "substrate": {"formula": "GaP", "space_group": "F-43m", "lattice_lengths_A": [5.434, 5.434, 5.434], "face": "(110)", "cells_in_the_ending": 1, "outer_planes_before_relaxing": "GaP, GaP at 1.9 Å", "on_the_relaxed_bare_face": "each element's outermost atom lies at a depth of 0.0 Å for P and 0.6 Å for Ga", "hse06_gap_eV": 2.21, "r2scan_rvv10_gap_without_spin_orbit_coupling_eV": 1.79, "spin_orbit_coupling_included": true, "bare_ionisation_energy_eV": 5.75, "bare_electron_affinity_eV": 3.53}, "film": {"formula": "CoSi2", "space_group": "Fm-3m", "lattice_lengths_A": [5.308, 5.308, 5.308], "face": "(110)", "cells_in_the_ending": 1, "outer_planes_before_relaxing": "CoSi₂, CoSi₂ at 1.9 Å", "on_the_relaxed_bare_face": "each element's outermost atom lies at a depth of 0.0 Å for Co and 0.1 Å for Si", "note": "The lattice lengths are the unstrained crystal's, and the bare levels the strained film's.", "bare_work_function_eV": 5.0}, "fit": "1 cell of CoSi₂(110) on 1 of GaP(110), with [1-10] along [1-10], in 20.9 Å² and 41 atoms; the film is strained by +2.4% and +2.4% in the plane and −2.4% along its normal", "values": {"electron_barrier_eV": 1.18, "hole_barrier_eV": 1.03, "work_of_separation_J_per_m2": 2.04, "shortest_distance_across_A": 2.27, "interface_dipole_eV": 0.28}, "standard_errors": {}, "definitions": {"electron_barrier_eV": "The substrate's conduction edge less the Fermi level.", "hole_barrier_eV": "The Fermi level less the substrate's valence edge.", "work_of_separation_J_per_m2": "The energy to part the interface into two relaxed slabs, with the film still strained.", "shortest_distance_across_A": "The shortest distance between an atom of the substrate and one of the film.", "interface_dipole_eV": "How far joining raises the film's levels against the substrate's, from where a common vacuum level puts them."}, "search": ["the learned potential PET-MAD, with D3's dispersion, relaxed 32 placings, and has a work of separation of 2.01 J/m² for this one", "GaP ends, before relaxing and in one cell of its face, in GaP, GaP at 1.9 Å", "CoSi₂ ends, before relaxing and in one cell of its face, in CoSi₂, CoSi₂ at 1.9 Å"], "other_endings": [], "bonding": "shortest distance across 2.27 Å (Co–P, the film's atom first); contacts within 1.17 times their covalent radii and 0.7 Å of both atoms' shortest: Co–P 4.8 per nm² at 2.27 Å, Si–Ga 4.8 per nm² at 2.42 Å", "structure": {"cell_A": [[3.843, 0.0, 0.0], [0.0, 5.434, 0.0], [0.0, 0.0, 44.8]], "symbols": "Ga P Ga P Ga P Ga P Ga P Ga P Ga P Ga P Ga P Ga P Co Si Si Co Si Si Co Si Si Co Si Si Co Si Si Co Si Si Co Si Si", "substrate_atoms": 20, "positions_from_the_learned_potential_A": [[1.92, 2.34, 7.82], [3.84, 1.2, 7.22], [3.84, 0.0, 9.27], [1.92, 4.08, 9.36], [1.92, 2.7, 11.29], [3.84, 1.34, 11.25], [0.0, 0.0, 13.19], [1.92, 4.08, 13.19], [1.92, 2.72, 15.11], [0.0, 1.36, 15.11], [0.0, 0.0, 17.03], [1.92, 4.08, 17.03], [1.92, 2.72, 18.95], [0.0, 1.36, 18.95], [3.84, 5.42, 20.85], [1.92, 4.07, 20.88], [1.91, 2.71, 22.81], [3.84, 1.36, 22.75], [3.83, 0.06, 24.66], [1.94, 4.0, 24.79], [2.19, 2.6, 37.58], [0.27, 1.37, 37.54], [0.27, 3.83, 37.53], [0.27, 5.32, 35.83], [2.19, 4.0, 35.81], [2.19, 1.21, 35.81], [2.19, 2.6, 33.98], [0.27, 1.28, 33.97], [0.27, 3.92, 33.97], [0.27, 5.32, 32.16], [2.19, 4.0, 32.16], [2.19, 1.2, 32.16], [2.19, 2.6, 30.33], [0.27, 1.3, 30.35], [0.27, 3.93, 30.34], [0.27, 5.34, 28.5], [2.19, 4.02, 28.56], [2.2, 1.25, 28.45], [2.19, 2.73, 26.65], [0.25, 1.34, 26.71], [0.28, 3.84, 26.87]], "relaxed_positions_A": [[1.92, 2.34, 7.82], [3.84, 1.2, 7.22], [3.84, 0.0, 9.27], [1.92, 4.08, 9.36], [1.92, 2.7, 11.29], [3.84, 1.34, 11.25], [0.0, 0.0, 13.19], [1.92, 4.08, 13.19], [1.92, 2.72, 15.11], [0.0, 1.36, 15.11], [0.0, 0.0, 17.03], [1.92, 4.08, 17.03], [1.92, 2.72, 18.95], [0.0, 1.36, 18.95], [3.84, 5.43, 20.86], [1.92, 4.08, 20.89], [1.91, 2.73, 22.83], [3.84, 1.38, 22.75], [3.8, 0.1, 24.67], [1.93, 4.03, 24.82], [2.19, 2.55, 37.63], [0.27, 1.32, 37.59], [0.27, 3.78, 37.58], [0.27, 5.27, 35.88], [2.19, 3.95, 35.86], [2.19, 1.15, 35.86], [2.19, 2.55, 34.03], [0.27, 1.23, 34.02], [0.27, 3.87, 34.02], [0.27, 5.26, 32.21], [2.19, 3.95, 32.21], [2.19, 1.15, 32.2], [2.19, 2.55, 30.36], [0.27, 1.23, 30.37], [0.27, 3.89, 30.37], [0.28, 5.28, 28.49], [2.2, 3.96, 28.59], [2.2, 1.22, 28.48], [2.21, 2.7, 26.64], [0.27, 1.3, 26.75], [0.29, 3.8, 26.87]], "largest_force_eV_per_A": 0.017}, "run_times": ["structure search with the learned potential PET-MAD and D3 (41 atoms): 101 s on 16 vCPUs (AMD EPYC).", "r²SCAN+rVV10 potentials and edges of a bulk crystal in our DFT code (2 atoms): 3 s on 16 vCPUs (AMD EPYC).", "HSE06 band edges of a bulk crystal in our DFT code (2 atoms): 8 s on 16 vCPUs (Intel Xeon).", "r²SCAN+rVV10 relaxation of a slab in our DFT code, 3 runs (20 to 41 atoms): 24 to 75 s each on 16 vCPUs (Intel Xeon).", "r²SCAN+rVV10 single point of a slab in our DFT code, 3 runs (20 to 41 atoms): 27 to 114 s each on 16 vCPUs (Intel Xeon)."]}